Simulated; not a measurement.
{"material": "amorphous Si₆₀Al₄₀ oxide", "family": "silicate, aluminate and oxynitride glasses", "design": {"Al": 40, "Mg": 0, "Sr": 0, "La": 0, "Y": 0, "Sc": 0, "Ta": 0, "Ti": 0, "nitrogen": 0}, "nominal_atomic_percent": {"Si": 21.43, "Al": 14.29, "O": 64.29}, "method": "One small cell of this glass, which a learned potential quenched from the melt. r²SCAN in the DFT code relaxed the atoms without spin, in a cell whose volume the potential had set, and HSE06 was run on the result. A gap lies between a cell's highest filled and lowest empty levels at Γ, so tail and defect states count. The formation energy is from the elements' crystals and O₂ and N₂ molecules, with no correction. The quench is many orders of magnitude faster than any real melt's, and the glass has no hydrogen or pores, so a deposited film may be denser or lighter. This composition may crystallise or unmix when it is really melted.", "check_against_measurements": "None of these values has been checked against measurements.", "atoms_in_the_cell": {"Al": 12, "O": 54, "Si": 18}, "shows_crystalline_order": false, "formation_energy_ev_per_atom": -2.949, "r2scan_gap_ev": 4.502, "hse06_gap_ev": 5.597, "relaxation": {"converged": true, "steps": 6, "energy_change_ev": -0.101, "largest_force_left_ev_per_angstrom": 0.013}, "structure_from_the_learned_potential": {"cubic_cell_side_angstrom": 10.566, "positions_angstrom": {"Al": [[7.675, 8.701, 7.178], [6.875, 4.266, 0.291], [4.326, 5.999, 1.535], [1.995, 1.588, 0.987], [4.353, 7.853, 9.543], [9.701, 7.852, 2.177], [1.818, 9.402, 2.866], [9.676, 5.364, 0.736], [4.644, 2.71, 1.563], [1.699, 6.721, 0.946], [10.156, 8.426, 5.096], [10.05, 5.286, 3.908]], "O": [[10.183, 0.365, 8.022], [0.762, 1.554, 6.113], [8.967, 3.83, 0.204], [4.463, 5.917, 5.822], [8.515, 7.832, 9.079], [0.944, 8.042, 1.957], [0.529, 2.276, 0.402], [5.99, 7.582, 10.15], [6.523, 2.505, 0.903], [3.899, 9.435, 10.03], [3.779, 1.505, 0.283], [6.505, 4.441, 9.209], [4.903, 8.287, 5.11], [9.275, 8.68, 6.547], [8.889, 2.302, 6.325], [4.555, 4.019, 7.52], [6.463, 2.171, 7.942], [9.974, 4.596, 6.643], [5.284, 1.309, 5.773], [10.19, 2.795, 8.548], [0.931, 4.997, 0.917], [4.745, 2.065, 3.208], [2.075, 5.077, 6.606], [0.188, 6.561, 5.164], [1.691, 0.27, 1.992], [6.743, 10.164, 7.327], [6.534, 10.365, 0.432], [8.034, 0.446, 2.124], [2.93, 0.859, 4.872], [3.637, 3.399, 5.192], [8.118, 8.375, 1.158], [4.242, 7.622, 7.812], [9.59, 6.086, 2.391], [3.345, 6.831, 0.154], [1.86, 9.954, 7.016], [0.282, 6.655, 7.88], [2.714, 3.111, 1.787], [3.42, 8.832, 3.062], [1.02, 9.625, 4.628], [7.857, 5.914, 0.404], [2.018, 0.534, 9.354], [6.116, 9.26, 2.961], [4.429, 0.713, 8.24], [8.701, 4.38, 4.48], [5.185, 6.927, 2.686], [0.551, 8.876, 9.16], [2.731, 5.725, 2.312], [8.634, 1.381, 10.226], [5.188, 4.482, 1.165], [9.289, 8.563, 3.638], [7.193, 4.293, 6.663], [0.823, 4.251, 3.474], [6.643, 7.373, 6.818], [10.413, 6.846, 10.48]], "Si": [[1.781, 4.378, 2.21], [1.027, 10.209, 8.398], [8.617, 3.895, 6.001], [4.189, 1.92, 4.715], [7.144, 9.656, 1.816], [10.13, 1.797, 7.236], [7.449, 1.161, 0.726], [4.861, 8.295, 3.477], [3.673, 0.372, 9.607], [3.648, 4.608, 6.285], [5.07, 7.322, 6.435], [7.526, 7.4, 10.41], [5.759, 0.872, 7.284], [0.567, 5.713, 6.589], [10.205, 7.572, 9.021], [6.16, 3.758, 7.823], [9.789, 2.537, 10.116], [1.657, 0.256, 5.638]]}}, "structure_relaxed_by_dft": {"cubic_cell_side_angstrom": 10.566, "positions_angstrom": {"Al": [[7.651, 8.713, 7.1], [6.869, 4.258, 0.286], [4.36, 5.994, 1.563], [1.996, 1.598, 1.008], [4.354, 7.864, 9.54], [9.708, 7.847, 2.167], [1.84, 9.421, 2.87], [9.688, 5.372, 0.741], [4.645, 2.707, 1.572], [1.769, 6.726, 1.016], [10.16, 8.434, 5.085], [10.039, 5.283, 3.91]], "O": [[10.174, 0.375, 8.027], [0.761, 1.553, 6.114], [8.993, 3.84, 0.193], [4.461, 5.921, 5.802], [8.501, 7.828, 9.071], [0.951, 8.048, 1.961], [0.542, 2.291, 0.396], [6.0, 7.591, 10.141], [6.538, 2.497, 0.903], [3.872, 9.429, 10.076], [3.763, 1.501, 0.288], [6.494, 4.436, 9.208], [4.909, 8.305, 5.113], [9.272, 8.692, 6.526], [8.879, 2.293, 6.332], [4.568, 4.009, 7.491], [6.46, 2.156, 7.966], [9.994, 4.564, 6.63], [5.263, 1.348, 5.789], [10.201, 2.793, 8.542], [0.95, 5.039, 0.945], [4.732, 2.046, 3.206], [2.082, 5.088, 6.606], [0.171, 6.557, 5.172], [1.678, 0.289, 2.011], [6.721, 10.163, 7.294], [6.529, 10.388, 0.427], [8.045, 0.436, 2.117], [2.926, 0.843, 4.858], [3.609, 3.413, 5.166], [8.115, 8.382, 1.157], [4.25, 7.634, 7.808], [9.582, 6.088, 2.39], [3.387, 6.829, 0.185], [1.84, 9.948, 7.011], [0.263, 6.639, 7.875], [2.711, 3.118, 1.808], [3.425, 8.804, 3.038], [1.016, 9.625, 4.619], [7.846, 5.911, 0.414], [2.002, 0.512, 9.361], [6.104, 9.274, 2.938], [4.42, 0.68, 8.243], [8.687, 4.375, 4.481], [5.228, 6.916, 2.706], [0.545, 8.87, 9.149], [2.766, 5.716, 2.338], [8.65, 1.395, 10.242], [5.194, 4.471, 1.17], [9.29, 8.552, 3.629], [7.2, 4.288, 6.674], [0.816, 4.256, 3.477], [6.644, 7.359, 6.788], [10.375, 6.857, 10.48]], "Si": [[1.795, 4.389, 2.235], [1.013, 10.214, 8.388], [8.614, 3.883, 6.003], [4.172, 1.926, 4.716], [7.133, 9.668, 1.81], [10.131, 1.8, 7.228], [7.462, 1.158, 0.728], [4.871, 8.288, 3.482], [3.654, 0.358, 9.62], [3.656, 4.608, 6.269], [5.064, 7.321, 6.429], [7.529, 7.401, 10.407], [5.74, 0.872, 7.283], [0.569, 5.696, 6.586], [10.179, 7.57, 9.015], [6.161, 3.745, 7.822], [9.806, 2.544, 10.109], [1.653, 0.255, 5.633]]}}, "run_times": ["a learned potential's quench at 7 K/ps in LAMMPS, 4 melts to a run, 4 runs (398 to 403 atoms): 3,095 to 5,134 s each on 4 vCPUs (AMD EPYC).", "a learned potential's quench of 6 small cells in LAMMPS (81 atoms): 292 s on 4 vCPUs (AMD EPYC).", "r²SCAN relaxation, 6 runs (81 to 84 atoms): 27 to 117 s each on 16 vCPUs (Intel Xeon).", "r²SCAN single point, 6 runs (81 to 84 atoms): 7 to 15 s each on 16 vCPUs (AMD EPYC, Intel Xeon).", "HSE06 single point, 6 runs (81 to 84 atoms): 15 to 70 s each on 16 vCPUs (AMD EPYC, Intel Xeon)."]}